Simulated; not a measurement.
{"formula": "TaS4", "space_group": "C2/c", "property": "Seebeck coefficient against doping and temperature", "of": {"carriers": "holes"}, "method": {"name": "Boltzmann equation at a constant relaxation time, on r²SCAN's bands with spin–orbit coupling and without rVV10", "program": "The DFT code and BoltzTraP2 26.3.1", "known_error": "In our tests on 18 doped crystals with gaps under 1 eV in r²SCAN, it missed 76 measured coefficients by 24 μV/K in the median, and nine in ten by under 100."}, "notes": ["BoltzTraP2 interpolated the bands from 450 k-points that symmetry leaves distinct, and misses further points near the edges by about 1 meV.", "Each mass is that of one parabolic band with as many holes and the same conductivity or Seebeck coefficient. Those are of the holes alone, and count the undoped crystal's own among them.", "While one sign of carrier conducts, the coefficient depends on how the relaxation time changes with energy, and not on its length. The second set of values has scattering in proportion to the density of states, which in doped crystals missed measurements by more, nearly always falling short, and sometimes had the wrong sign.", "The highest power factor is sought among the dopings of 10¹⁷ to 10²¹ per cm³ that give the coefficient the carriers' own sign, and leave the Fermi level within 0.5 eV of the gap.", "Doping only moves the Fermi level in the static crystal's bands, which is crude at 10²¹ per cm³. Phonon drag and polarons are left out, and whether the crystal can be so doped or so heated isn't calculated."], "caution": "Some of these results are doubtful; see the notes after them.", "values": {"net_doping_per_cm3": [1e+18, 1e+19, 1e+20, 1e+21], "seebeck_coefficient_microvolt_per_K": {"300 K": [612, 414, 220, 62], "600 K": [562, 484, 288, 97], "900 K": [53, 339, 315, 118]}, "seebeck_coefficient_with_scattering_by_density_of_states_microvolt_per_K": {"300 K": [575, 378, 187, 75], "600 K": [434, 470, 279, 118], "900 K": [-40, 278, 322, 140]}, "seebeck_coefficient_by_axis_microvolt_per_K": {"best conducting": {"300 K": [618, 420, 226, 65], "600 K": [671, 492, 295, 100], "900 K": [504, 491, 322, 120]}, "second": {"300 K": [582, 384, 186, 7], "600 K": [-437, 434, 236, 42], "900 K": [-537, -507, 264, 69]}, "third": {"300 K": [567, 369, 172, -17], "600 K": [563, 377, 218, 14], "900 K": [128, 339, 145, 40]}}, "conductivity_over_relaxation_time_1e18_per_ohm_m_s": {"300 K": [0.038, 0.38, 3.7, 32], "600 K": [0.04, 0.34, 3.4, 30], "900 K": [0.31, 0.44, 3.2, 29]}, "conductivity_over_relaxation_time_by_axis_1e18_per_ohm_m_s": {"best conducting": {"300 K": [0.097, 0.97, 9.7, 91], "600 K": [0.1, 0.93, 9.2, 86], "900 K": [0.5, 1.1, 8.8, 83]}, "second": {"300 K": [0.012, 0.12, 1.1, 4.4], "600 K": [0.011, 0.077, 0.72, 3.8], "900 K": [0.39, 0.19, 0.54, 3.3]}, "third": {"300 K": [0.0051, 0.05, 0.45, 1.4], "600 K": [0.0088, 0.03, 0.26, 1.1], "900 K": [0.047, 0.074, 0.2, 0.95]}}, "undoped_seebeck_coefficient_microvolt_per_K": {"600 K": -14, "900 K": 3}, "undoped_seebeck_coefficient_with_scattering_by_density_of_states_microvolt_per_K": {"600 K": -260, "900 K": -83}, "undoped_seebeck_coefficient_by_axis_microvolt_per_K": {"best conducting": {"600 K": 641, "900 K": 498}, "second": {"600 K": -697, "900 K": -533}, "third": {"600 K": 179, "900 K": 84}}, "undoped_conductivity_over_relaxation_time_1e18_per_ohm_m_s": {"600 K": 0.021, "900 K": 0.31}, "undoped_conductivity_over_relaxation_time_by_axis_1e18_per_ohm_m_s": {"best conducting": {"600 K": 0.03, "900 K": 0.46}, "second": {"600 K": 0.03, "900 K": 0.43}, "third": {"600 K": 0.0037, "900 K": 0.046}}, "undoped_carriers_of_each_sign_per_cm3": {"600 K": 2.9e+17, "900 K": 4.8e+18}, "fermi_level_below_the_valence_band_top_eV": {"300 K": [-0.12, -0.06, 0.0, 0.13], "600 K": [-0.29, -0.18, -0.05, 0.12], "900 K": [-0.36, -0.29, -0.12, 0.11]}, "conductivity_mass_in_electron_masses": {"300 K": [0.74, 0.74, 0.75, 0.88], "600 K": [0.82, 0.82, 0.83, 0.92], "900 K": [0.88, 0.88, 0.89, 0.97]}, "seebeck_mass_in_electron_masses": {"300 K": [2.5, 2.5, 2.5, 2.1], "600 K": [2.2, 2.2, 2.2, 1.7], "900 K": [1.9, 1.9, 1.8, 1.5]}, "highest_power_factor_over_relaxation_time_1e10_W_per_m_K2_s": {"300 K": 20, "600 K": 39, "900 K": 49}, "doping_at_that_power_factor_per_cm3": {"300 K": 2e+20, "600 K": 4e+20, "900 K": 5e+20}, "seebeck_coefficient_at_that_power_factor_microvolt_per_K": {"300 K": 152, "600 K": 173, "900 K": 182}, "gap_of_these_bands_eV": 0.67}, "structure": {"cell": {"a": 13.275, "b": 10.452, "c": 7.011, "beta": 113.38}, "sites": [["Ta", "8f", 0.1327, 0.2486, 0.3824], ["S", "8f", 0.0094, 0.3474, 0.0191], ["S", "8f", 0.0291, 0.1504, 0.037], ["S", "8f", 0.228, 0.1907, 0.7578], ["S", "8f", 0.2476, 0.0594, 0.5538]], "relaxed_in": "r²SCAN+rVV10", "starting_structure": "a guess, made by putting other elements into another crystal's structure, and relaxing or resizing it with learned potentials"}, "ground_state": {"method": "r²SCAN+rVV10", "program": "dft", "energy_above_hull_meV_per_atom": 67, "magnetic_order": "none"}, "notes_on_the_results": {"notes": ["The undoped crystal's own electrons and holes change the coefficient by 10 μV/K or more up to 10¹⁸ per cm³ at 600 K and up to 10¹⁹ at 900 K, and the second set's often at heavier doping and lower temperature too. Those values hang on the gap, and on giving electrons and holes the same relaxation time. r²SCAN usually makes a gap too narrow. HSE06 gives these bands a gap of 1.29 eV.", "The bands have a gap of 0.67 eV, against a gap of 0.67 eV without spin–orbit coupling.", "Within 0.3 eV of their top, the valence bands have maxima at the zone-boundary point k = (0.5, 0.5, −0.5) (one valley) and at the zone-boundary point k = (1, 0, 0) (one valley, 0.10 eV lower). Here k is in the reciprocal axes of the conventional cell. Valleys with a barrier of under 15 meV between them count as one.", "The undoped values hang on the gap, and the coefficient above all on the assumption that electrons and holes have the same relaxation time. At 900 K the two sets disagree even in its sign, so the bands alone don't settle it. At 300 K the gap is too wide for the sums to give them.", "The values without an axis are for grains of all orientations side by side. In so low a symmetry the axes are the conductivity's principal ones, which are found anew at each doping and temperature. It can conduct under 5% as well along the second and along the third as it does at best, so the coefficient there is of little use, and a few carriers of the other sign can set it.", "The remaining notes are on the crystal's structure and ground state.", "Learned potentials relaxed some other structures of this formula and put them higher, and DFT didn't calculate them, so one may still be lower.", "At its size, the gap in r²SCAN+rVV10 is typically 20 to 40% too narrow, by our tests, and can be under half the real one."]}, "run_times": {"this_property": ["r²SCAN single point (20 atoms, 24 k-points): 20 s on 4 vCPUs (Intel Xeon).", "r²SCAN single point (20 atoms, 96 k-points): 9 s on 16 vCPUs (AMD EPYC).", "r²SCAN single point with band energies, 3 runs (20 atoms, 60 k-points): from 7 s (bands at 15 k-points) to 16 s (bands at 90 k-points) on 16 vCPUs (AMD EPYC), summing to 33 s.", "r²SCAN+SOC single point with band energies, 4 runs (20 atoms, 45 k-points): from 36 s (bands at 33 k-points) to 2.1 min (bands at 195 k-points) on 16 vCPUs (AMD EPYC), summing to 6.0 min.", "BoltzTraP2, band interpolation and Boltzmann transport (20 atoms, 9 bands, 450 irreducible k-points): 4 s on 4 vCPUs (Intel Xeon).", "BoltzTraP2, band interpolation and search for valleys (20 atoms, 9 bands, 450 irreducible k-points): 2 s on 4 vCPUs (Intel Xeon).", "Together these used 1.8 vCPU-hours."]}}